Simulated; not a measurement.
{"film": "amorphous In–Zn oxide (In:Zn = 1:3)", "defect": "one added Cl", "series": "Added Cl atoms in amorphous In–Zn oxide (In:Zn = 1:3), from site to site", "method": "Plane-wave PAW DFT in our DFT code, at the one k-point (¼, ¼, ¼) and at the film's own fixed lattice. r²SCAN found the structures, with the middle of a smooth cutoff at 330 eV in the searches and then at 540 eV. HSE06, DD-PBE0 and HISS are single points at those structures, at 510 eV. DD-PBE0 has 1/ε∞ = 0.252 of exact exchange, by the film's calculated ε∞, and HISS is a double range-separated hybrid. An even number of electrons was relaxed without spin, and then tested for a lower magnetic state in r²SCAN, but not in the hybrids. \"HSE06, relaxed\" is no single point, but has each structure converged again in HSE06. At each charge DFT relaxed starting structures about the site. Where a first round of those gave a form of the wanted sort, with an even number of electrons, a learned potential proposed more. The lowest form of that sort was taken, which needn't be the lowest in the cell. Where hops were searched, it then settled, step by step, into any lower minimum that it reaches with its charge kept, either over less than 0.2 eV or, if that minimum is no hop away, by a way no higher than its lowest hop. The film wasn't annealed about it. Only the ion Cl⁻ was searched, between the film's atoms or in the place of an O that it pushes out. The first starts lay within about 3.5 Å of the chosen O, and were followed wherever they relaxed to. A hop moves the defect by over 1.5 Å, or changes which anions are bonded to each other. It keeps its charge all the way, and in r²SCAN has a barrier back of at least 0.15 eV. Ways on which the charge leaves for a band weren't aimed at, and don't count. A move of under 2.5 Å counts only if the ion both loses a metal and gains one. Changing places with an O was hardly searched. A hop may only cross the void that it's in, and leaving that can take several times as much, so the lowest doesn't show how mobile it is. A hop's barrier is r²SCAN's highest saddle over the start, with no zero-point energy or correction for images. Where it has several, those within 0.1 eV of that one were tested too, and some lower ones, as where its prefactor is large. Its rate adds the waiting time over any of them that lengthens the wait by a quarter or more in some method. An untested one may still be the slowest. A rate is along that one way, and counts no time in any minimum but the start. A hop's end may fall further. A single hop may be undone, so these aren't the activation energies of diffusion. Climbing-image nudged elastic bands (NEBs) ran towards the likeliest neighbouring minima. A saddle was sought at each hump, and any that converged was relaxed down both sides, until saddles, or NEBs with no hump, joined the two ends, or a few rounds had run. The lowest hops found are given, with each sort of end in turn. Rates are from harmonic transition-state theory with quantum modes and no thermal expansion, times Skodje and Truhlar's tunnelling factor for a parabolic barrier. A prefactor is one saddle's rate divided by exp(−barrier/kT), so it includes the zero-point energy, which the barrier leaves out. Every method's rate has r²SCAN's prefactor, in which any other mode within 15 cm⁻¹ of zero counts as 15. The modes are the whole cell's, at the lower cutoff. Structures and charges are r²SCAN's. A way that was still unjoined after a few rounds of NEBs was dropped, unless those put it under every joined hop, in which case more were run. In, Ga and Zn count as bonded to O, F or N within 2.65, 2.35 and 2.5 Å, and to Cl within 0.35 more. Two anions are bonded within 2.1 Å, or 2.3 with Cl. A metal's count of O leaves out an added O₂. Its bond to O is broken or made if it passes that length by 0.15 Å on both sides.", "film's_making": "The film is modelled by 7 cubic, periodic and stoichiometric cells of 153 atoms, with no surface and no hydrogen of their own. A learned potential cooled each from a melt, at 30 K/ps from 1,900 to 700 K, at no pressure. Most compositions were cooled more slowly, but those like this one then tend to crystallise. 3 more of this film's cells were dropped for beginning to crystallise. r²SCAN relaxed the cells to zero pressure, though a cube keeps a shear stress of about 1 GPa, and aged them: it put a vacancy (neutral, and +2) or a proton at each O, or a hydride beside each metal atom, relaxed, undid that and relaxed again, and kept any form that was over 0.04 eV lower with no O–O or metal–metal bond. A wider search can still find lower ones. A sputtered or ALD film isn't made so, and its structure may differ.", "known_errors": "At 14 sites of seven such defects in two compositions, r²SCAN's search was repeated with about twice the starts and paths. Two, of F and Cl in an O's place, found lower starts and hadn't ended. Of the others' 14 lowest barriers, eight stayed within 0.05 eV, and six fell, by 3 to 23%, so a lower hop is often missed. Converged again in cells four times as large, in r²SCAN at the lower cutoff, 13 barriers moved by 0.06 eV (root mean square; 4% of their mean), and one of them by about 20%. Another, which moves 26 atoms, didn't converge there. At the same structures, 94 r²SCAN barriers, none of them O₂'s, differed in VASP by 0.05 eV (root mean square; 4% of their mean), and the oxide ion's by 9%. Against the RPA at the same structures, 131 barriers of F, Cl, N₂ and the oxide ion differed by 8% in r²SCAN, 4% in HSE06, 5% in DD-PBE0 and 14% in HISS (root mean squares, over their mean of 1.3 eV). These defects' prefactors weren't tested, and nor was the harmonic approximation.", "lab_check": "We know of no measured barrier or rate that is surely this defect's, so these values are unchecked.", "cell": {"atoms": "In18 Zn54 O81", "side_Å": 12.46, "film's_density_g/cm³": 6.03}, "site": "cell 6, site 104, an O that was chosen at random, apart from its cell's others", "charges": [{"charge": "−1", "start": {"it_is": "a chloride ion", "its_anions": [{"atom": "Cl", "its_metals_(and_how_many_O_each_has)": "Zn at 2.33 Å (3 O), Zn at 2.51 Å (3 O), Zn at 2.52 Å (4 O), Zn at 2.82 Å (4 O)", "Bader_charge_e": -0.68}]}, "search": "63 relaxations at neighbouring places, 69 NEBs and 57 saddles, some of which may be the same", "hops": [{"hop": "Cl moves to another place", "its_move_Å": 4.2, "its_metals": {"kept": "none", "lost": "Zn4", "gained": "In2Zn2"}, "saddles_on_the_way": 1, "film's_change": {"furthest_move": "Cl by 4.20 Å", "move_over_0.5_Å": "1 Cl, 6 O and 1 Zn", "bonds_broken": "3 In–O and 2 Zn–O", "bonds_made": "8 Zn–O"}, "saddle": {"its_unstable_mode_moves_most": "Cl", "its_anions": [{"atom": "Cl", "its_metals_(and_how_many_O_each_has)": "In at 2.43 Å (4 O), Zn at 2.51 Å (4 O), In at 2.53 Å (5 O), Zn at 2.75 Å (4 O)", "Bader_charge_e": -0.65}], "atoms_within_3.5_Å_of_the_moving_Cl_xyz": "Cl 0.00 0.00 0.00; In 0.01 2.30 0.79; Zn -0.40 -1.26 2.14; In 0.42 0.64 -2.41; O 0.09 -2.55 0.71; O -0.69 -1.30 -2.28; O -0.56 0.94 2.48; Zn -1.31 -2.30 -0.75; Zn -2.76 0.89 0.20; O 0.15 2.53 -1.42; Zn 2.92 0.87 0.21; Zn 2.05 -2.27 0.15; O 2.54 0.73 -1.73; O 1.94 2.04 1.48; O -3.04 -0.97 -0.20; O 3.09 -0.87 1.18", "imaginary_wavenumber_cm⁻¹": 57}, "end": {"it_is": "a chloride ion", "its_anions": [{"atom": "Cl", "its_metals_(and_how_many_O_each_has)": "Zn at 2.45 Å (4 O), Zn at 2.51 Å (4 O), In at 2.55 Å (4 O), In at 2.65 Å (4 O)", "Bader_charge_e": -0.65}]}, "end_over_the_start_eV": {"r²SCAN": 0.53, "HSE06": 0.52, "DD-PBE0": 0.53, "HISS": 0.63, "HSE06, relaxed": 0.51}, "barrier_eV": {"r²SCAN": 1.24, "HSE06": 1.26, "DD-PBE0": 1.27, "HISS": 1.47, "HSE06, relaxed": 1.25}, "barrier's_range_across_methods": {"eV": 0.23, "percent_of_their_mean": 18}, "zero-point_change_eV": -0.04, "rates": {"100 °C": {"prefactor_THz": 6.0, "log10_of_the_rate_per_second": {"r²SCAN": -4.0, "HSE06": -4.3, "DD-PBE0": -4.4, "HISS": -7.1, "HSE06, relaxed": -4.2}, "range_in_decades": 3.1}, "250 °C": {"prefactor_THz": 4.9, "log10_of_the_rate_per_second": {"r²SCAN": 0.7, "HSE06": 0.5, "DD-PBE0": 0.4, "HISS": -1.5, "HSE06, relaxed": 0.6}, "range_in_decades": 2.2}, "400 °C": {"prefactor_THz": 4.5, "log10_of_the_rate_per_second": {"r²SCAN": 3.4, "HSE06": 3.2, "DD-PBE0": 3.1, "HISS": 1.7, "HSE06, relaxed": 3.3}, "range_in_decades": 1.7}}}, {"hop": "Cl changes places with an O", "its_move_Å": 2.21, "its_metals": {"kept": "Zn2", "lost": "Zn2", "gained": "InZn"}, "saddles_on_the_way": 7, "at_the_highest": "a rearrangement on the way", "film's_change": {"furthest_move": "O by 2.74 Å", "move_over_0.5_Å": "8 O, 1 Cl, 6 Zn and 1 In", "bonds_broken": "4 In–O and 13 Zn–O", "bonds_made": "2 In–O and 11 Zn–O"}, "saddle": {"its_unstable_mode_moves_most": "Zn", "its_anions": [{"atom": "Cl", "its_metals_(and_how_many_O_each_has)": "Zn at 2.24 Å (3 O), Zn at 2.26 Å (3 O), Zn at 2.42 Å (3 O), Zn at 2.56 Å (4 O)", "Bader_charge_e": -0.65}], "moving_O's_metals": "Zn at 1.91 Å (4 O), Zn at 2.02 Å (4 O), Zn at 2.31 Å (3 O), In at 2.33 Å (6 O)", "atoms_within_3.5_Å_of_the_moving_O_xyz": "O 0.00 0.00 0.00; Zn -0.22 -0.05 -1.90; Zn 0.72 -1.69 0.85; Zn -2.28 -0.04 0.34; In 2.12 0.87 -0.40; Cl -1.25 -0.76 2.19; O 0.73 1.69 -1.99; Zn -0.45 1.52 2.27; O 2.54 -1.16 0.20; O 1.30 0.87 2.65; O 0.84 -1.57 -2.57; O -1.97 -0.25 -2.59; O -0.21 -3.26 0.11; O -0.96 2.92 1.12; O 1.89 2.82 0.44; In 0.16 3.35 -0.80; Zn 2.56 -1.70 -1.68", "imaginary_wavenumber_cm⁻¹": 96}, "end": {"it_is": "a chloride ion", "its_anions": [{"atom": "Cl", "its_metals_(and_how_many_O_each_has)": "Zn at 2.26 Å (4 O), Zn at 2.28 Å (3 O), Zn at 2.30 Å (3 O), In at 2.93 Å (6 O)", "Bader_charge_e": -0.66}]}, "end_over_the_start_eV": {"r²SCAN": 1.32, "HSE06": 1.43, "DD-PBE0": 1.44, "HISS": 1.61, "HSE06, relaxed": 1.41}, "barrier_eV": {"r²SCAN": 1.53, "HSE06": 1.63, "DD-PBE0": 1.63, "HISS": 1.82, "HSE06, relaxed": 1.61}, "barrier's_range_across_methods": {"eV": 0.3, "percent_of_their_mean": 18}, "zero-point_change_eV": -0.09, "rates": {"100 °C": {"prefactor_THz": 700.0, "log10_of_the_rate_per_second": {"r²SCAN": -5.8, "HSE06": -7.2, "DD-PBE0": -7.2, "HISS": -9.8, "HSE06, relaxed": -6.9}, "range_in_decades": 4.0}, "250 °C": {"prefactor_THz": 500.0, "log10_of_the_rate_per_second": {"r²SCAN": 0.0, "HSE06": -1.0, "DD-PBE0": -1.0, "HISS": -2.9, "HSE06, relaxed": -0.8}, "range_in_decades": 2.9}, "400 °C": {"prefactor_THz": 430.0, "log10_of_the_rate_per_second": {"r²SCAN": 3.2, "HSE06": 2.4, "DD-PBE0": 2.4, "HISS": 1.0, "HSE06, relaxed": 2.6}, "range_in_decades": 2.2}}, "notes": ["Much of the cell rearranges on the way, so its barrier and prefactor may depend strongly on the cell's size."]}], "barriers_of_the_other_hops_that_were_found,_in_r²SCAN_at_the_lower_cutoff_eV": [1.58, 2.25, 2.38, 2.4], "notes": ["While its hops were searched, it settled 0.19 eV under the first search's lowest form, in r²SCAN, and they start from there.", "r²SCAN's search also met a minimum 0.26 eV under the start, with the defect 0.1 Å away and 4 of the atoms moved by over 0.5 Å."]}], "note_on_the_runs": "A run of rough relaxations has up to four, with the time of all and the steps of the longest.", "run_times": ["rough r²SCAN relaxations of a search, in our DFT code, 18 runs (154 atoms): 119 to 2,561 s each on 4 vCPUs (AMD EPYC, AMD EPYC 9755, Intel Xeon).", "rough r²SCAN bands, with their saddles and descents, in our DFT code, 69 runs (154 atoms): 231 to 2,608 s each on 4 vCPUs (AMD EPYC, AMD EPYC 9755, Intel Xeon).", "r²SCAN saddle search and single point, in our DFT code, 2 runs (154 atoms): 514 to 563 s each on 8 vCPUs (Intel Xeon).", "single points in HSE06, DD-PBE0, HISS, with the search for lower states, in our DFT code, 4 runs (154 atoms): 36 to 45 s each on one H100.", "HSE06 saddle search and single point, in our DFT code, 2 runs (154 atoms): 28 to 29 s each on one H100.", "r²SCAN relaxation and single point, in our DFT code, 2 runs (154 atoms): 197 to 376 s each on 8 vCPUs (AMD EPYC 9755, Intel Xeon).", "HSE06 relaxation and single point, in our DFT code, 2 runs (154 atoms): 20 to 22 s each on one H100.", "the whole cell's rough r²SCAN force constants, by finite differences, in our DFT code, 3 runs (154 atoms): 142 to 163 s each on one H100."]}